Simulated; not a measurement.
{"series": "Adsorption of compounds of Mo on bare wurtzite ZnO(10-10)", "what_changes": "the ligands", "about": "These values are gathered from the members' own records, and the series may have further members that aren't given here. A pair of members is compared in the methods that have both. The methods disagree on it if two put it in opposite orders, each by more than any stated margin, and it's otherwise too close to tell if one is within that margin. Signs are counted likewise. A percentage is null where the mean size is within the margin. Agreement between methods doesn't show that they're right.", "quantities": [{"quantity": "adsorption energy, in eV", "methods_and_checks": ["Plane-wave PAW DFT, with one adsorbate in a periodic slab's cell. A learned potential proposed the poses, r²SCAN+rVV10 relaxed the best, and the other functionals took its lowest structure, which they relaxed again on metals and left as it was elsewhere, so another form may be lower in them. Each value is for the lowest structure found in which the adsorbate stays whole, counted from the clean slab and the free adsorbate, and is negative for binding. A member that reacted in every start, or in effect in its lowest structure, is missing. Reactions weren't searched for and no barrier was calculated, so a member with no remark on a lower product may be only metastable too. Members can also differ in their cell, as each one's coverage shows, and unlike surfaces in their slab's thickness and in how fully they're ended."], "members": [{"member": "MoO2Cl2", "note": "0.7 per nm²; Mo bonded to the surface's O at 1.91 Å, with 1 Mo–Cl bond much stretched; the search also met a lower product of a reaction, at -3.28 eV in r²SCAN+rVV10; its class is unchecked against measurements; its own record has a doubt", "r²SCAN+rVV10": -2.79, "rev-vdW-DF2": -2.37, "RPBE-D3": -2.76, "HSE06-D3": -2.92, "ωB97M-V": -2.78}, {"member": "MoCl5", "note": "0.7 per nm²; Mo bonded to the surface's O at 1.85 Å, with 1 Zn–O bond of the slab opened; its class is unchecked against measurements", "r²SCAN+rVV10": -3.75, "rev-vdW-DF2": -3.19, "RPBE-D3": -3.38, "HSE06-D3": -3.82, "ωB97M-V": -3.91}, {"member": "MoF6", "note": "0.7 per nm²; Mo bonded to the surface's O at 1.80 Å, with 1 Zn–O bond of the slab opened; the search also met a lower product of a reaction, at -2.94 eV in r²SCAN+rVV10; its class is unchecked against measurements", "r²SCAN+rVV10": -2.34, "rev-vdW-DF2": -1.72, "RPBE-D3": -1.79, "HSE06-D3": -2.17, "ωB97M-V": -2.38}, {"member": "Mo(CO)6", "note": "0.7 per nm²; C bonded to the surface's O at 1.37 Å; its class is unchecked against measurements", "r²SCAN+rVV10": -1.53, "rev-vdW-DF2": -1.09, "RPBE-D3": -0.94, "HSE06-D3": -1.48, "ωB97M-V": -1.43}], "agreement": {"margin": 0.05, "all methods": {"on_each_member's_sign": {"agree": 4, "disagree": 0}, "on_each_pair's_order": {"agree": 6, "disagree": 0}}, "rev-vdW-DF2 against r²SCAN+rVV10": {"on_each_member's_sign": {"agree": 4, "disagree": 0}, "on_each_pair's_order": {"agree": 6, "disagree": 0}, "mean_difference": 0.51, "mean_absolute_difference_as_percent_of_the_mean_size": 19.6, "mean_absolute_difference_in_changes_between_members_as_percent_of_their_mean_size": 10.1}, "RPBE-D3 against r²SCAN+rVV10": {"on_each_member's_sign": {"agree": 4, "disagree": 0}, "on_each_pair's_order": {"agree": 6, "disagree": 0}, "mean_difference": 0.385, "mean_absolute_difference_as_percent_of_the_mean_size": 14.8, "mean_absolute_difference_in_changes_between_members_as_percent_of_their_mean_size": 26.2}, "HSE06-D3 against r²SCAN+rVV10": {"on_each_member's_sign": {"agree": 4, "disagree": 0}, "on_each_pair's_order": {"agree": 6, "disagree": 0}, "mean_difference": 0.005, "mean_absolute_difference_as_percent_of_the_mean_size": 4.0, "mean_absolute_difference_in_changes_between_members_as_percent_of_their_mean_size": 14.3}, "ωB97M-V against r²SCAN+rVV10": {"on_each_member's_sign": {"agree": 4, "disagree": 0}, "on_each_pair's_order": {"agree": 6, "disagree": 0}, "mean_difference": -0.0225, "mean_absolute_difference_as_percent_of_the_mean_size": 3.0, "mean_absolute_difference_in_changes_between_members_as_percent_of_their_mean_size": 11.7}}}]}